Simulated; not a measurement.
{"reaction": "MoHCp(CO)3 + HI → MoCpI(CO)3 + H2", "what": "Protolysis in the gas: the I of HI takes the place of H on Mo, and that leaves with its H.", "abbreviations": {"Cp": "cyclopentadienyl, C5H5"}, "about": "One reaction of two uncharged molecules in the gas. The first is a precursor for atomic layer or chemical vapour deposition, a fragment of one or the product of its earlier exchanges, and the other a co-reactant, etchant, by-product or radical that it may meet. Such reactions run where doses overlap, and are only analogues of those on a surface. The reaction was listed by rule, so the same pair may react faster in another way, and its molecules may never have been made. Each is taken as a monomer, though some, such as BH3 and many of Al's, dimerise. Formulas show which atoms are joined, and no multiple bonds.", "method": {"program": "PySCF 2.15.1, in Gaussian basis sets with density fitting. Elements beyond Kr have scalar-relativistic core potentials, and lighter ones no relativity.", "search": "The learned potential OrbMol-v2 searched each molecule's shapes, conformers and spins. It sought the path from random guesses with the bonds half made, and by drawing the free molecules together, and followed each saddle down on both sides. Isomers of one complex are taken to interconvert freely.", "structures": "The lowest few forms of each molecule and the lowest path's saddles were relaxed in ωB97X-D3(BJ), in def2-TZVP with def2-SVP on C and H. So were that path's intermediates, and the reactants' complex and the deepest one where the potential binds them by over 34 kJ/mol, in one whole spin. That functional also gave the harmonic vibrations (by finite differences), the dipoles, the Mayer bond orders and the Hirshfeld charges, whose free atoms are spherical, spin-restricted Hartree–Fock ones.", "energies": "Single points on those structures in def2-TZVPD, with no counterpoise correction. ωB97M-V is the main method, and each molecule has the spin that is lowest in it. Open shells are unrestricted, and so is a singlet saddle, pair's complex or molecule with a partly filled d shell, where ωB97X-D3(BJ) finds that lower. Those states were tested for stability only in that functional, from which the others start. The d⁰ molecules of Cr, Ru and Os were tested too, unless a doubt says otherwise, but are taken as open shells only where all four functionals prefer that by 8 kJ/mol or more, since exact exchange favours it. Other singlet molecules are restricted and untested. r²SCAN has no exact exchange, and usually puts barriers too low. Spin–orbit coupling is left out, but for the levels of free O, OH and halogen atoms, which are from separate first-order PBE0 runs in our DFT code.", "thermal_terms": "Ideal gases at 1 bar, of rigid rotors with unscaled harmonic vibrations, each in one conformer. The entropy of modes under about 100 cm⁻¹ is damped by Grimme's formula. All the methods share these terms."}, "known_errors": ["Against measurements on small molecules, ωB97M-V missed three of our five marks. Its reaction enthalpies are off by 7 kJ/mol on average (8%) in 27 cases with no transition metal, which passed, and by 20 (24%) in 14 with one, which missed. Its 16 rates of abstraction are off threefold on average, which passed. Its 12 other rates are off twentyfold, and their changes between like cases by 106%, which missed. The worst are its only two of transition metals: Ti(NMe2)4 with NH3 is ten million times too slow, for no known reason, and Fe(CO)4 with H2, which changes spin, 20,000 times too fast. Its 20 activation energies are off by 7 kJ/mol (42%), which missed. In that order CCSD(T), which lacks that Ti case, is off by 6%, 16%, elevenfold, eightfold and 21%. Four more cases have no calculated rate. Nearly all the rates are of silanes and germanes, and none is of Mo, W, Ru, Rh or Ir, nor of an exchange between centres, a silylation, an addition to an oxo or a transfer of O.", "In 47 random cases with a rate, most of them small, a separate search from other random starts gave one over ten times higher in 1 (2%), by 300,000 times, and over ten times lower in 2.", "DFT refines only the potential's lowest saddle for a stage, unless that fails. "], "molecules": {"MoHCp(CO)3": {"spin": "singlet", "reacting_bonds": ["Mo–H 1.70 Å, order 0.72"], "charges_e": ["Mo +0.30"], "dipole_D": 3.69, "symmetry_number": 1}, "HI": {"spin": "singlet", "reacting_bonds": ["H–I 1.61 Å, order 0.99"], "dipole_D": 0.51, "symmetry_number": 1}, "MoCpI(CO)3": {"spin": "singlet", "reacting_bonds": ["Mo–I 2.79 Å, order 0.98"], "charges_e": ["Mo +0.32"], "dipole_D": 5.27, "symmetry_number": 1}, "H2": {"spin": "singlet", "reacting_bonds": ["H–H 0.76 Å, order 1.00"], "dipole_D": 0.0, "symmetry_number": 2}}, "reaction_enthalpy_at_298_K_kJ_mol": {"ωB97M-V": -62.7, "PW6B95-D3(BJ)": -69.9, "PBE0-D3(BJ)": -60.6, "r²SCAN-D4": -59.8, "range": "10.1 kJ/mol, 16% of their mean size", "signs": "agree"}, "of_which_zero_point_kJ_mol": -4.3, "reaction_entropy_at_298_K_J_mol_K": -33.1, "ωB97M-V_reaction_free_energy_at_1_bar_kJ_mol": {"100 °C": -50.1, "200 °C": -46.8, "300 °C": -43.6, "400 °C": -40.5}, "paths": [{"whole_spin": "singlet", "tries": 160, "path": "The lowest found, which DFT didn't confirm whole, so it has no rate. A lower one may exist.", "stages": [{"no_saddle_in_DFT": "The potential has one between the reactants' complex and the products' complex. DFT converged one from it, but its descents didn't reach those minima.", "electronic_energy_of_the_potentials_saddle_over_the_free_reactants_kJ_mol": {"ωB97M-V": 106.5, "PW6B95-D3(BJ)": 109.4, "PBE0-D3(BJ)": 116.1, "r²SCAN-D4": 118.2, "range": "11.7 kJ/mol, 10% of their mean size", "signs": "agree"}}]}], "run_times": ["search over shapes, conformers and spins, with the learned potential OrbMol-v2, 4 runs (2 to 18 atoms): 7 to 160 s each on 4 vCPUs (AMD EPYC, Intel Xeon).", "ωB97X-D3(BJ) relaxations and vibrations, and single points in four functionals, in PySCF (18 atoms): 3,299 s on 8 vCPUs (AMD EPYC).", "ωB97X-D3(BJ) relaxations and vibrations, and single points in four functionals, in PySCF, 2 runs (2 atoms): 8 to 11 s each on 4 vCPUs (AMD EPYC).", "ωB97X-D3(BJ) relaxations and vibrations, and single points in four functionals, in PySCF (18 atoms): 3,731 s on 16 vCPUs (AMD EPYC).", "search for a reaction's path, with the learned potential OrbMol-v2, 2 runs (20 atoms): 817 to 926 s each on 16 vCPUs (AMD EPYC).", "ωB97X-D3(BJ) saddle search and vibrations, and single points in four functionals, in PySCF (20 atoms): 14,283 s on 16 vCPUs (AMD EPYC)."]}